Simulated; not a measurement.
{"formula": "TiMnGe", "space_group": "P-62m", "property": "orbital make-up of the electronic states", "method": {"name": "r²SCAN, with Löwdin's projections of the states", "program": "our DFT code", "known_error": "In our tests on 61 crystals, our DFT code and VASP agreed within 0.05 eV on a centre and 1 point on a share nine times in ten, but another choice of orbitals often changes a share by 10 to 60% of itself, and typically moves a centre by 0.1 eV, or by 0.3 for an early metal's d and 0.7 for a metal's p."}, "notes": ["Our DFT code projects the states on free atoms' orbitals, made orthogonal by Löwdin's method, and our own script averages over energy, so counts and shares are approximate.", "A shell's centre is the mean energy of the middle 80% of its filled states, over all its element's atoms, and its marks are the means around their 10% and 90% points. Its count includes its share of the bonds, so a formally empty shell has one too.", "Energies are from the Fermi level, and states are counted down to −12 eV, or −17 for Ti 3d, Ge 4s and Ge 4p. A shell may have gaps between its marks, so its centre is a mean and needn't be a level. Weight in a distant band can pull a mark far out, and the centre too.", "Densities of states are of both spins, and are converged to about 5%, except beside narrow peaks and in dips. Those at the Fermi level are averaged over about 0.1 eV, so beside a steep edge they take in its tail.", "The rest of the states lies in shells that aren't named, such as most elements' outer s, or in no orbital, as between the atoms. Most metals' empty p shells aren't projected on, so their neighbours' counts and shares take in part of that weight.", "The remaining notes are on the crystal's structure and ground state.", "r²SCAN can give a metal moments that are too large, or that the real one lacks, and can choose the wrong order.", "r²SCAN's large moments on Mn made several metals' volumes over 5% too large in our tests."], "caution": "The crystal's structure or ground state is in some doubt; see the notes after the results.", "values": {"filled_shells": {"Ti 3d": {"electrons_per_atom": 3.0, "centre_eV": -1.69, "lower_mark_eV": -4.8, "upper_mark_eV": -0.4}, "Mn 3d": {"electrons_per_atom": 5.7, "centre_eV": -2.74, "lower_mark_eV": -4.4, "upper_mark_eV": -0.9}, "Ge 4s": {"electrons_per_atom": 1.4, "centre_eV": -9.45, "lower_mark_eV": -10.5, "upper_mark_eV": -6.1}, "Ge 4p": {"electrons_per_atom": 3.4, "centre_eV": -3.38, "lower_mark_eV": -5.4, "upper_mark_eV": -1.2}}, "states_at_the_fermi_level_per_eV_per_atom": 0.36, "mean_states_per_eV_per_atom_in_ranges_from_the_fermi_level": {"−1.5 to 0 eV": 0.78, "−0.3 to 0 eV": 0.44, "0 to 0.3 eV": 0.35, "0 to 1.5 eV": 0.75}, "shares_at_the_fermi_level_percent": {"Ti 3d": 47, "Mn 3d": 30, "Ge 4p": 17, "Ge 4s": 1, "the rest": 5}, "states_at_the_fermi_level_per_eV_per_atom_of_its_element": {"Ti 3d": 0.5, "Mn 3d": 0.33, "Ge 4s": 0.007, "Ge 4p": 0.18}}, "structure": {"cell": {"a": 6.621, "c": 3.616}, "sites": [["Ti", "3f", 0.4133, 0, 0], ["Mn", "3g", 0.7465, 0, 0.5], ["Ge", "1a", 0, 0, 0], ["Ge", "2d", "1/3", "2/3", 0.5]], "relaxed_in": "r²SCAN", "starting_structure": "a guess, made by putting other elements into another crystal's structure, and relaxing or resizing it with learned potentials"}, "ground_state": {"method": "r²SCAN", "program": "our DFT code", "energy_above_hull_meV_per_atom": 0, "magnetic_order": "ferrimagnetic"}, "notes_on_the_results": {"notes": ["Within 1.5 eV of the Fermi level the density of states, per eV and atom and averaged over about 0.1 eV, is highest (1.39) at +0.85 eV. Within 1.5 eV of the Fermi level it is lowest (0.27) at +0.35 eV.", "The remaining notes are on the crystal's structure and ground state.", "Learned potentials relaxed some other structures of this formula and put them higher, and DFT didn't calculate them, so one may still be lower."]}, "run_times": {"this_property": ["Our DFT code, r²SCAN single point with density of states (9 atoms, 360 k-points, 2,592-point k-mesh for the density of states, spin-polarised): 53 s on 16 vCPUs (AMD EPYC)."]}}